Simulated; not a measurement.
{"formula": "La4Mg7Sn6", "space_group": "C2/m", "property": "plasma frequency and Fermi velocity", "method": {"name": "r²SCAN", "program": "The DFT code and BoltzTraP2 26.3.1", "known_error": "In our tests on 28 metals, its plasma frequencies missed the measured ones by 13% in the median and were mostly too high, most of all in the magnets Fe and FeSn, at 1.7 and 2.6 times the measured."}, "notes": ["BoltzTraP2 interpolated the bands from 947 irreducible k-points. The sums over the Fermi surface are at 300 K, without spin–orbit coupling. The plasma frequency is Drude's, unscreened. All electrons are taken to have one mean free path λ, which isn't calculated. Correlations that make electrons heavier are left out.", "These are the figures of the magnetic order that is given, and can change much with that order."], "caution": "The crystal's structure or ground state is in some doubt; see the notes after the results.", "values": {"plasma_frequency_eV": 1.89, "rms_fermi_velocity_1e5_m_per_s": 3.07, "resistivity_times_mean_free_path_1e-16_ohm_m2": 46.0, "lowest_plasma_frequency_eV": 1.47, "highest_plasma_frequency_eV": 2.26, "resistivity_times_mean_free_path_along_best_axis_1e-16_ohm_m2": 34.3, "resistivity_times_mean_free_path_along_worst_axis_1e-16_ohm_m2": 71.1, "spin_polarisation_of_current_percent": 5}, "structure": {"cell": {"a": 17.7, "b": 4.745, "c": 13.227, "beta": 122.32}, "sites": [["La", "4i", 0.1262, 0, 0.3382], ["La", "4i", 0.234, 0, 0.1152], ["Mg", "2a", 0, 0, 0], ["Mg", "4i", 0.1897, 0, 0.6578], ["Mg", "4i", 0.4356, 0, 0.1015], ["Mg", "4i", 0.4596, 0, 0.3608], ["Sn", "4i", 0.1071, 0, 0.8099], ["Sn", "4i", 0.3502, 0, 0.4719], ["Sn", "4i", 0.3816, 0, 0.8484]], "relaxed_in": "r²SCAN", "starting_structure": "a guess, made by putting other elements into another crystal's structure, and relaxing or resizing it with learned potentials"}, "ground_state": {"method": "r²SCAN", "program": "dft", "energy_above_hull_meV_per_atom": 0, "magnetic_order": "ferromagnetic", "kind_of_order_is_decided_in_this_method": false}, "notes_on_the_results": {"notes": ["The plasma frequency is 2.26 eV along b, 1.86 at 18° from c and 1.47 at 18° from the normal to the bc plane, with a root mean square of 1.89.", "The resistivity times λ is 34.3 × 10⁻¹⁶ Ω m² along b, 45.6 at 12° from [10−1] and 71.1 at 7° from [101], with a harmonic mean of 46.0.", "The mean plasma frequency is 1.37 eV for the majority spin and 1.30 eV for the minority spin, which add in squares. In these sums the two spins have 0.23 and 0.17 states per eV and atom, with root-mean-square velocities of 2.93 and 3.24 × 10⁵ m/s. With one relaxation time, the current's spin polarisation is 5%, in favour of the majority spin.", "The remaining notes are on the crystal's structure and ground state.", "The magnetic order is undecided, since the lowest states are too close to rank with confidence. DFT often gives a metal weak moments that the real one lacks, so this one's may not be real."]}, "run_times": {"this_property": ["r²SCAN single point with band energies, 8 runs (17 atoms, 225 k-points, spin-polarised): from 82 s (bands at 51 k-points) to 2.5 min (bands at 473 k-points) on 16 vCPUs (AMD EPYC), summing to 16 min.", "BoltzTraP2, band interpolation and Boltzmann transport, 4 runs (17 atoms): from 3 s (12 bands, 128 irreducible k-points) to 11 s (12 bands, 947 irreducible k-points) on 4 vCPUs (AMD EPYC), summing to 22 s.", "Together these used 4.4 vCPU-hours."]}}